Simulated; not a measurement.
{"formula": "KLi2VS4", "space_group": "Ama2", "property": "Bader charges", "method": {"name": "r²SCAN+rVV10, with Bader's analysis of the density", "program": "our DFT code", "known_error": "In our tests on over 100 crystals, our DFT code's and VASP's mean charges of an element differed by 0.01 e in the median, and by about 0.3 e at most, in perchlorates, where our DFT code's match a calculation with all the electrons."}, "notes": ["Sites are numbered by element in the order of the structure's list, and are given only where an element's atoms differ by 0.05 e or more.", "A Bader charge is not an oxidation state: in a salt it's usually smaller, and in an alloy it also counts how the atoms share the space.", "Our own script averages the atoms' charges, and gives any maximum of the density on a bond between two like atoms of a non-metal or metalloid to those atoms.", "The remaining notes are on the crystal's structure and ground state.", "The gap in r²SCAN+rVV10 is typically 20 to 30% too narrow, by our tests."], "structure": {"cell": {"a": 7.279, "b": 18.375, "c": 5.731}, "sites": [["K", "4b", 0.25, 0.1875, 0], ["Li", "4a", 0, 0, 0.2988], ["Li", "4b", 0.25, 0.3908, 0.233], ["V", "4b", 0.25, 0.3793, 0.7329], ["S", "4b", 0.25, 0.2896, 0.5009], ["S", "4b", 0.25, 0.4796, 0.5341], ["S", "8c", 0.0099, 0.3776, 0.9513]], "relaxed_in": "r²SCAN+rVV10", "starting_structure": "a guess, made by putting other elements into another crystal's structure, and relaxing or resizing it with learned potentials"}, "values": {"mean_charges_e": {"K": 0.88, "Li": 0.88, "V": 1.58, "S": -1.05}, "charges_of_unlike_sites_e": {"S1": -0.97, "S2": -1.12, "S3": -1.06}, "mean_basin_volumes_Å3": {"K": 24.0, "Li": 3.5, "V": 9.6, "S": 37.7}}, "ground_state": {"method": "r²SCAN+rVV10", "program": "our DFT code", "energy_above_hull_meV_per_atom": 19, "magnetic_order": "none"}, "run_times": {"this_property": ["Our DFT code, r²SCAN+rVV10 single point with Bader charges (16 atoms, 120 k-points): 27 s on 16 vCPUs (Intel Xeon)."]}}